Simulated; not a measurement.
{"series": "Thermal ALD on Ru(0001) with AlH3(N(CH3)3)", "what_changes": "the metal's precursor", "about": "These values are gathered from the members' own records, and the series may have further members that aren't given here. A pair of members is compared in the methods that have both. The methods disagree on it if two put it in opposite orders, each by more than any stated margin, and it's otherwise too close to tell if one is within that margin. Signs are counted likewise. A percentage is null where the mean size is within the margin. Agreement between methods doesn't show that they're right.", "quantities": [{"quantity": "the lowest temperature at which the film grows, limited or not, in K", "methods_and_checks": ["Our own mean-field simulations of thermal ALD on one face of the film, every 25 °C from 50 to 650 °C, with rate constants from plane-wave DFT: rev-vdW-DF2's structures and vibrations, and each functional's single points. Doses are 10 Pa of the precursor for 2 s and 100 Pa of each co-reactant for 10 s. optB88-vdW is close kin to rev-vdW-DF2, and RPBE has no dispersion, which can give a molecule a false barrier to landing. The model has only the film's own surface and buries free carbon only where a quantity says so, so it can miss the decomposition that ends a real window. It assumes that by-products never return, so that an uphill cycle can run, that a dose of Si or B limits itself, and that just one layer of a compound film can react in a cycle, and mixes freely. It also assumes that H and a co-reactant's own species don't crowd the precursor's, though in DFT's layers they do. Many windows rest on that, so a note gives rev-vdW-DF2's value with shared crowding where it differs. Each cycle has its own list of steps, whose choice can change a carbon-bearing precursor's growth hundreds of times, and decide whether there is any. A full layer can jam, since a step's products need their whole size in it, which can give a false lack of growth. Growth can be very sensitive to those sizes: making one residue 7% smaller cut one cycle's a hundredfold, and giving fragments that differ only in H their own sizes, in place of one, moved some onsets by over 200 K, in several functionals alike. Growth counts as the film's where it's near its composition, the precursor doesn't go on depositing with its residues, and no one foreign solid stays favoured, with over one atom a nm² of its foreign elements on the face, through all the doses (in unlimited growth, the precursor's) of the last cycle, or of most of the last ones where they swing. One usually is after some dose, so a real film may be impure. Growth doesn't count as self-limited where a longer dose of the precursor, or of a co-reactant with Al or Zn, was found to raise the deposit steeply, to several layers. All four functionals put every checked deposition from a halide, a carbonyl or RuO4 too far uphill, by about half of its enthalpy's mean size, so a lack of growth, or etching, may be false even where they agree. This model missed our pass mark against published processes (70% of each outcome right, and temperatures within 50 K, better than guessing their median and 75% in order). So did an earlier version, whose cases guided its changes. It ran at its own doses, on flat faces, and is fitted to no case, but wasn't built blind to any. Growth counted, self-limited or not, at any temperature that the paper tried, unless one foreign solid stayed favoured. The figures are rev-vdW-DF2's. Its new cases are too few for a pass. Of 6 processes that grew the metal, it grew it in 3, but all of those are just old cases with one more dose. In 6 that grew an oxide or a nitride, it grew no metal, but nothing else either. For 7 precursors, its temperatures of decomposition were a mean 219 K from the published ones (42% of the absolute temperature; +162 K with its sign), or 120 K (23%; +40 K) if their carbon can become graphite, against 85 K for guessing their median. Many of the published ones are only upper bounds, and one is disputed. On the old cases, which are no test of the changes, it grew the metal in 19 of the 24 that did (RPBE in 4, and rev-vdW-DF2 in 2 if every adsorbate crowds every other), and wrongly in 3 of the 11 that didn't. It was off by 78 K (16%; +58 K) in 18 lowest reported temperatures of growth, against 47 K for guessing, and by 267 K (50%; +255 K) in 8 of decomposition, or 126 K (24%; +37 K) with graphite, against 86 K. Temperatures outside 50 to 650 °C count as those ends, and without graphite 9 of the 15 precursors didn't decompose below 650 °C. Most of the processes that grew the metal burn the ligands of Ru, Rh or Ir, and none confirms the model's growth from a chloride, or of a silicide or an aluminide. The model also missed our pass mark on published processes for Co, Cu, Ni, Pt, W and four nitrides, with no silicide or aluminide among them. They were listed beforehand, but the model was then changed after runs on closely related cycles, and a few weren't calculated. In rev-vdW-DF2 it grew the metal in 13 of 15 that did (7 if every adsorbate crowds every other, and 4 in RPBE), though two of those were only a Cu precursor's own decomposition. The count stayed at 13 until more of nitrogen's steps were added, which made it 14, but that came after these results had been seen, so the gain is no test. It grew the metal in just 2 of 12 more that had been set aside as poorer tests. It grew a conducting nitride in 2 of 10 that did, and only from 450 °C. Of 28 that gave an oxide, another nitride or nothing, it wrongly grew the conductor in 11 (4 with that crowding), and nothing in 14. With O₂ or O₃ as the only co-reactant, all 12 processes of Co, Cu, Ni and W really gave oxides, but it gave the metal in 7. It was off by a mean 122 K (23% of the absolute temperature; +89 K with its sign) in 11 lowest reported temperatures of growth, most of all on the nitrides, against 79 K for guessing their median. In 11 temperatures of decomposition, many only bounds and none on Cu or Ni, it was off by 264 K (51%; +264 K), or 135 K (26%; +84 K) with graphite, against 66 K. Those figures count as 650 °C the 2 that didn't grow below that, and the 7 that didn't decompose (1 with graphite)."], "members": [{"member": "Ru(Me-amd)2(CO)2", "note": "None up to 923 K in rev-vdW-DF2, r²SCAN+rVV10, optB88-vdW and RPBE. As the precursor lands, a ligand already lets go of much of its hold on the metal, so its binding includes that, and its first barriers aren't those of the whole molecule. Whether a search finds such a form is partly chance, and can make similar precursors' binding differ by over 2 eV. The precursor's carbon has no sink in the model's main runs, so any that stays shuts the face, and limits the growth by assumption. A lack of deposition by the precursor alone, or a window's upper end, is therefore no sign that it's stable. In the other limit, if its carbon can also become graphite with no barrier, which may be too easy, the precursor alone first goes on depositing at 175 °C in rev-vdW-DF2. Only bare C atoms and chains become graphite, so any other fragments can jam the face, and delay that by over 100 K."}, {"member": "Ru(acac)2(CO)2", "note": "None up to 923 K in rev-vdW-DF2, r²SCAN+rVV10, optB88-vdW and RPBE. The precursor's carbon has no sink in the model's main runs, so any that stays shuts the face, and limits the growth by assumption. A lack of deposition by the precursor alone, or a window's upper end, is therefore no sign that it's stable. In the other limit, if its carbon can also become graphite with no barrier, which may be too easy, the precursor alone first goes on depositing at 175 °C in rev-vdW-DF2. Only bare C atoms and chains become graphite, so any other fragments can jam the face, and delay that by over 100 K."}, {"member": "Ru(acac)3", "note": "None up to 923 K in rev-vdW-DF2, r²SCAN+rVV10, optB88-vdW and RPBE. The precursor's carbon has no sink in the model's main runs, so any that stays shuts the face, and limits the growth by assumption. A lack of deposition by the precursor alone, or a window's upper end, is therefore no sign that it's stable. In the other limit, if its carbon can also become graphite with no barrier, which may be too easy, the precursor alone first goes on depositing at 175 °C in rev-vdW-DF2. Only bare C atoms and chains become graphite, so any other fragments can jam the face, and delay that by over 100 K."}, {"member": "Ru(hfac)2(CO)2", "note": "None up to 923 K in rev-vdW-DF2, r²SCAN+rVV10, optB88-vdW and RPBE. The precursor's carbon has no sink in the model's main runs, so any that stays shuts the face, and limits the growth by assumption. A lack of deposition by the precursor alone, or a window's upper end, is therefore no sign that it's stable. In the other limit, if its carbon can also become graphite with no barrier, which may be too easy, the precursor alone still stops up to 650 °C in rev-vdW-DF2. Other residues, or fragments that don't reach bare C, can still shut the face, so that is no sign of stability either."}, {"member": "RuCl4", "note": "With shared crowding, 523 K. AlCl or RuCl3 (which is assumed to be as volatile as RuI3) leaves as fast as its vapour pressure in the model allows at 175 to 225 and 400 to 600 °C in rev-vdW-DF2; 275 to 600 °C in r²SCAN+rVV10; 150 to 225 and 425 to 625 °C in optB88-vdW. That rate is an upper bound, and the pressure can be several powers of ten off, so any etching, onset or end of growth there is unsure. Each functional takes free RuCl4 at its own lowest spin, with 0 unpaired electrons in rev-vdW-DF2, but 4 in r²SCAN+rVV10. On the face they all began from rev-vdW-DF2's spin, so one that favours another may bind it too weakly, by up to several tenths of an eV. At 175 to 200 °C in rev-vdW-DF2; 300 °C in r²SCAN+rVV10; 175 °C in optB88-vdW the cycles don't settle, but swing, and their mean is given. Such swings need the model's uniform layer, and may not be real. Near or below the simulated amounts of AlCl*, DFT's layers rebuild the face or react, so their saturation is unsure, and a real face may go on reacting.", "rev-vdW-DF2": 348.0, "r²SCAN+rVV10": 398.0, "optB88-vdW": 348.0, "RPBE": 373.0}, {"member": "RuF5", "note": "None up to 923 K in rev-vdW-DF2, r²SCAN+rVV10, optB88-vdW and RPBE. With shared crowding, 873 K. The cycles already deposit from 373 K in rev-vdW-DF2 (solid AlF3) and 448 K in r²SCAN+rVV10 (solid AlF3), and only the favouring of that solid keeps this from counting. How much of it would form wasn't calculated. No calculated solid limits how fast AlHF2 can leave, so that volatility is assumed. AlF or AlF3 or RuF4 (which is assumed to be as volatile as RhF4) leaves as fast as its vapour pressure in the model allows at 100, 275 and 325 to 500 °C in rev-vdW-DF2; 175, 425 and 500 to 650 °C in r²SCAN+rVV10; 150, 250, 325 to 350 and 400 to 550 °C in optB88-vdW; 175 to 250 °C in RPBE. That rate is an upper bound, and the pressure can be several powers of ten off, so any etching, onset or end of growth there is unsure. At 225 °C in RPBE the cycles don't settle, but swing, and their mean is given. Such swings need the model's uniform layer, and may not be real."}, {"member": "RuOF4", "note": "None up to 923 K in rev-vdW-DF2, r²SCAN+rVV10, optB88-vdW and RPBE. With shared crowding, 823 K. AlF or AlF3 or RuF4 (which is assumed to be as volatile as RhF4) or RuO2 leaves as fast as its vapour pressure in the model allows at 100 and 275 to 475 °C in rev-vdW-DF2; 175 and 425 to 650 °C in r²SCAN+rVV10; 250 to 375 and 425 to 550 °C in optB88-vdW; 225 and 425 °C in RPBE. That rate is an upper bound, and the pressure can be several powers of ten off, so any etching, onset or end of growth there is unsure. At 275 to 300 °C in rev-vdW-DF2 the cycles don't settle, but swing, and their mean is given. Such swings need the model's uniform layer, and may not be real."}, {"member": "[RuCl2(CO)3]2", "note": "None up to 923 K in optB88-vdW. With shared crowding, none. The cycles already deposit from 348 K in optB88-vdW (solid AlN), and only the favouring of that solid keeps this from counting. How much of it would form wasn't calculated. At 75 °C rev-vdW-DF2 favours solid AlN after AlH3(N(CH3)3), by 0.72 eV an atom. The model keeps such atoms on top, for another dose to remove, so a real film may be less pure, or that solid. The precursor's carbon has no sink in the model's main runs, so any that stays shuts the face, and limits the growth by assumption. A lack of deposition by the precursor alone, or a window's upper end, is therefore no sign that it's stable. In the other limit, if its carbon can also become graphite with no barrier, which may be too easy, the precursor alone first goes on depositing at 300 °C in rev-vdW-DF2. Only bare C atoms and chains become graphite, so any other fragments can jam the face, and delay that by over 100 K. No calculated solid limits how fast AlHCl2 can leave, so that volatility is assumed. AlCl or RuCl3 (which is assumed to be as volatile as RuI3) leaves as fast as its vapour pressure in the model allows at 175 to 225 and 425 to 475 °C in rev-vdW-DF2; 275 to 550 °C in r²SCAN+rVV10; 150 to 225 and 425 to 525 °C in optB88-vdW. That rate is an upper bound, and the pressure can be several powers of ten off, so any etching, onset or end of growth there is unsure. At 175 °C in rev-vdW-DF2; 300 °C in r²SCAN+rVV10; 175 °C in optB88-vdW the cycles don't settle, but swing, and their mean is given. Such swings need the model's uniform layer, and may not be real. Near or below the simulated amounts of AlCl*, DFT's layers rebuild the face or react, so their saturation is unsure, and a real face may go on reacting.", "rev-vdW-DF2": 348.0, "r²SCAN+rVV10": 398.0, "RPBE": 348.0}], "agreement": {"all methods but RPBE": {"on_each_member's_sign": {"agree": 2, "disagree": 0}, "on_each_pair's_order": {"agree": 0, "disagree": 0, "too_close_to_tell": 1}}, "all methods": {"on_each_member's_sign": {"agree": 2, "disagree": 0}, "on_each_pair's_order": {"agree": 0, "disagree": 0, "too_close_to_tell": 1}}, "r²SCAN+rVV10 against rev-vdW-DF2": {"on_each_member's_sign": {"agree": 2, "disagree": 0}, "on_each_pair's_order": {"agree": 0, "disagree": 0, "too_close_to_tell": 1}, "mean_difference": 50.0, "mean_absolute_difference_as_percent_of_the_mean_size": 14.4, "mean_absolute_difference_in_changes_between_members_as_percent_of_their_mean_size": null}, "RPBE against rev-vdW-DF2": {"on_each_member's_sign": {"agree": 2, "disagree": 0}, "on_each_pair's_order": {"agree": 0, "disagree": 0, "too_close_to_tell": 1}, "mean_difference": 12.5, "mean_absolute_difference_as_percent_of_the_mean_size": 3.6, "mean_absolute_difference_in_changes_between_members_as_percent_of_their_mean_size": null}}}, {"quantity": "the lowest temperature at which the precursor by itself goes on depositing its metal, or a carbide, nitride, oxide or phosphide of it, in K", "methods_and_checks": ["Our own mean-field simulations of thermal ALD on one face of the film, every 25 °C from 50 to 650 °C, with rate constants from plane-wave DFT: rev-vdW-DF2's structures and vibrations, and each functional's single points. Doses are 10 Pa of the precursor for 2 s and 100 Pa of each co-reactant for 10 s. optB88-vdW is close kin to rev-vdW-DF2, and RPBE has no dispersion, which can give a molecule a false barrier to landing. The model has only the film's own surface and buries free carbon only where a quantity says so, so it can miss the decomposition that ends a real window. It assumes that by-products never return, so that an uphill cycle can run, that a dose of Si or B limits itself, and that just one layer of a compound film can react in a cycle, and mixes freely. It also assumes that H and a co-reactant's own species don't crowd the precursor's, though in DFT's layers they do. Many windows rest on that, so a note gives rev-vdW-DF2's value with shared crowding where it differs. Each cycle has its own list of steps, whose choice can change a carbon-bearing precursor's growth hundreds of times, and decide whether there is any. A full layer can jam, since a step's products need their whole size in it, which can give a false lack of growth. Growth can be very sensitive to those sizes: making one residue 7% smaller cut one cycle's a hundredfold, and giving fragments that differ only in H their own sizes, in place of one, moved some onsets by over 200 K, in several functionals alike. Growth counts as the film's where it's near its composition, the precursor doesn't go on depositing with its residues, and no one foreign solid stays favoured, with over one atom a nm² of its foreign elements on the face, through all the doses (in unlimited growth, the precursor's) of the last cycle, or of most of the last ones where they swing. One usually is after some dose, so a real film may be impure. Growth doesn't count as self-limited where a longer dose of the precursor, or of a co-reactant with Al or Zn, was found to raise the deposit steeply, to several layers. All four functionals put every checked deposition from a halide, a carbonyl or RuO4 too far uphill, by about half of its enthalpy's mean size, so a lack of growth, or etching, may be false even where they agree. This model missed our pass mark against published processes (70% of each outcome right, and temperatures within 50 K, better than guessing their median and 75% in order). So did an earlier version, whose cases guided its changes. It ran at its own doses, on flat faces, and is fitted to no case, but wasn't built blind to any. Growth counted, self-limited or not, at any temperature that the paper tried, unless one foreign solid stayed favoured. The figures are rev-vdW-DF2's. Its new cases are too few for a pass. Of 6 processes that grew the metal, it grew it in 3, but all of those are just old cases with one more dose. In 6 that grew an oxide or a nitride, it grew no metal, but nothing else either. For 7 precursors, its temperatures of decomposition were a mean 219 K from the published ones (42% of the absolute temperature; +162 K with its sign), or 120 K (23%; +40 K) if their carbon can become graphite, against 85 K for guessing their median. Many of the published ones are only upper bounds, and one is disputed. On the old cases, which are no test of the changes, it grew the metal in 19 of the 24 that did (RPBE in 4, and rev-vdW-DF2 in 2 if every adsorbate crowds every other), and wrongly in 3 of the 11 that didn't. It was off by 78 K (16%; +58 K) in 18 lowest reported temperatures of growth, against 47 K for guessing, and by 267 K (50%; +255 K) in 8 of decomposition, or 126 K (24%; +37 K) with graphite, against 86 K. Temperatures outside 50 to 650 °C count as those ends, and without graphite 9 of the 15 precursors didn't decompose below 650 °C. Most of the processes that grew the metal burn the ligands of Ru, Rh or Ir, and none confirms the model's growth from a chloride, or of a silicide or an aluminide. The model also missed our pass mark on published processes for Co, Cu, Ni, Pt, W and four nitrides, with no silicide or aluminide among them. They were listed beforehand, but the model was then changed after runs on closely related cycles, and a few weren't calculated. In rev-vdW-DF2 it grew the metal in 13 of 15 that did (7 if every adsorbate crowds every other, and 4 in RPBE), though two of those were only a Cu precursor's own decomposition. The count stayed at 13 until more of nitrogen's steps were added, which made it 14, but that came after these results had been seen, so the gain is no test. It grew the metal in just 2 of 12 more that had been set aside as poorer tests. It grew a conducting nitride in 2 of 10 that did, and only from 450 °C. Of 28 that gave an oxide, another nitride or nothing, it wrongly grew the conductor in 11 (4 with that crowding), and nothing in 14. With O₂ or O₃ as the only co-reactant, all 12 processes of Co, Cu, Ni and W really gave oxides, but it gave the metal in 7. It was off by a mean 122 K (23% of the absolute temperature; +89 K with its sign) in 11 lowest reported temperatures of growth, most of all on the nitrides, against 79 K for guessing their median. In 11 temperatures of decomposition, many only bounds and none on Cu or Ni, it was off by 264 K (51%; +264 K), or 135 K (26%; +84 K) with graphite, against 66 K. Those figures count as 650 °C the 2 that didn't grow below that, and the 7 that didn't decompose (1 with graphite)."], "members": [{"member": "Ru(Me-amd)2(CO)2", "note": "No temperature can be given in rev-vdW-DF2, r²SCAN+rVV10, optB88-vdW and RPBE. As the precursor lands, a ligand already lets go of much of its hold on the metal, so its binding includes that, and its first barriers aren't those of the whole molecule. Whether a search finds such a form is partly chance, and can make similar precursors' binding differ by over 2 eV. The precursor's carbon has no sink in the model's main runs, so any that stays shuts the face, and limits the growth by assumption. A lack of deposition by the precursor alone, or a window's upper end, is therefore no sign that it's stable. In the other limit, if its carbon can also become graphite with no barrier, which may be too easy, the precursor alone first goes on depositing at 175 °C in rev-vdW-DF2. Only bare C atoms and chains become graphite, so any other fragments can jam the face, and delay that by over 100 K."}, {"member": "Ru(acac)2(CO)2", "note": "No temperature can be given in rev-vdW-DF2, r²SCAN+rVV10, optB88-vdW and RPBE. The precursor's carbon has no sink in the model's main runs, so any that stays shuts the face, and limits the growth by assumption. A lack of deposition by the precursor alone, or a window's upper end, is therefore no sign that it's stable. In the other limit, if its carbon can also become graphite with no barrier, which may be too easy, the precursor alone first goes on depositing at 175 °C in rev-vdW-DF2. Only bare C atoms and chains become graphite, so any other fragments can jam the face, and delay that by over 100 K."}, {"member": "Ru(acac)3", "note": "No temperature can be given in rev-vdW-DF2, r²SCAN+rVV10, optB88-vdW and RPBE. The precursor's carbon has no sink in the model's main runs, so any that stays shuts the face, and limits the growth by assumption. A lack of deposition by the precursor alone, or a window's upper end, is therefore no sign that it's stable. In the other limit, if its carbon can also become graphite with no barrier, which may be too easy, the precursor alone first goes on depositing at 175 °C in rev-vdW-DF2. Only bare C atoms and chains become graphite, so any other fragments can jam the face, and delay that by over 100 K."}, {"member": "Ru(hfac)2(CO)2", "note": "No temperature can be given in rev-vdW-DF2, r²SCAN+rVV10, optB88-vdW and RPBE. The precursor's carbon has no sink in the model's main runs, so any that stays shuts the face, and limits the growth by assumption. A lack of deposition by the precursor alone, or a window's upper end, is therefore no sign that it's stable. In the other limit, if its carbon can also become graphite with no barrier, which may be too easy, the precursor alone still stops up to 650 °C in rev-vdW-DF2. Other residues, or fragments that don't reach bare C, can still shut the face, so that is no sign of stability either."}, {"member": "RuCl4", "note": "RuCl3 (which is assumed to be as volatile as RuI3) leaves as fast as its vapour pressure in the model allows at 400 to 575 °C in rev-vdW-DF2; 350 to 600 °C in r²SCAN+rVV10; 425 to 625 °C in optB88-vdW. That rate is an upper bound, and the pressure can be several powers of ten off, so any etching, onset or end of growth there is unsure. Each functional takes free RuCl4 at its own lowest spin, with 0 unpaired electrons in rev-vdW-DF2, but 4 in r²SCAN+rVV10. On the face they all began from rev-vdW-DF2's spin, so one that favours another may bind it too weakly, by up to several tenths of an eV.", "rev-vdW-DF2": 498.0, "r²SCAN+rVV10": 573.0, "optB88-vdW": 498.0, "RPBE": 698.0}, {"member": "RuF5", "note": "None up to 923 K in rev-vdW-DF2, r²SCAN+rVV10, optB88-vdW and RPBE. RuF4 (which is assumed to be as volatile as RhF4) leaves as fast as its vapour pressure in the model allows at 150 °C in optB88-vdW. That rate is an upper bound, and the pressure can be several powers of ten off, so any etching, onset or end of growth there is unsure."}, {"member": "RuOF4", "note": "None up to 923 K in rev-vdW-DF2, r²SCAN+rVV10, optB88-vdW and RPBE. RuF4 (which is assumed to be as volatile as RhF4) leaves as fast as its vapour pressure in the model allows at 100 °C in rev-vdW-DF2; 175 °C in r²SCAN+rVV10. That rate is an upper bound, and the pressure can be several powers of ten off, so any etching, onset or end of growth there is unsure."}, {"member": "[RuCl2(CO)3]2", "note": "The precursor's carbon has no sink in the model's main runs, so any that stays shuts the face, and limits the growth by assumption. A lack of deposition by the precursor alone, or a window's upper end, is therefore no sign that it's stable. In the other limit, if its carbon can also become graphite with no barrier, which may be too easy, the precursor alone first goes on depositing at 300 °C in rev-vdW-DF2. Only bare C atoms and chains become graphite, so any other fragments can jam the face, and delay that by over 100 K. RuCl3 (which is assumed to be as volatile as RuI3) leaves as fast as its vapour pressure in the model allows at 425 to 475 °C in rev-vdW-DF2; 375 to 550 °C in r²SCAN+rVV10; 425 to 525 °C in optB88-vdW. That rate is an upper bound, and the pressure can be several powers of ten off, so any etching, onset or end of growth there is unsure.", "rev-vdW-DF2": 573.0, "r²SCAN+rVV10": 623.0, "optB88-vdW": 598.0, "RPBE": 623.0}], "agreement": {"all methods but RPBE": {"on_each_member's_sign": {"agree": 2, "disagree": 0}, "on_each_pair's_order": {"agree": 1, "disagree": 0}}, "all methods": {"on_each_member's_sign": {"agree": 2, "disagree": 0}, "on_each_pair's_order": {"agree": 0, "disagree": 1}}, "r²SCAN+rVV10 against rev-vdW-DF2": {"on_each_member's_sign": {"agree": 2, "disagree": 0}, "on_each_pair's_order": {"agree": 1, "disagree": 0}, "mean_difference": 62.5, "mean_absolute_difference_as_percent_of_the_mean_size": 11.7, "mean_absolute_difference_in_changes_between_members_as_percent_of_their_mean_size": 33.3}, "optB88-vdW against rev-vdW-DF2": {"on_each_member's_sign": {"agree": 2, "disagree": 0}, "on_each_pair's_order": {"agree": 1, "disagree": 0}, "mean_difference": 12.5, "mean_absolute_difference_as_percent_of_the_mean_size": 2.3, "mean_absolute_difference_in_changes_between_members_as_percent_of_their_mean_size": 33.3}, "RPBE against rev-vdW-DF2": {"on_each_member's_sign": {"agree": 2, "disagree": 0}, "on_each_pair's_order": {"agree": 0, "disagree": 1}, "mean_difference": 125.0, "mean_absolute_difference_as_percent_of_the_mean_size": 23.3, "mean_absolute_difference_in_changes_between_members_as_percent_of_their_mean_size": 200.0}}}, {"quantity": "the lowest temperature at which one dose of the precursor by itself leaves a C atom a nm² in broken ligands, in K", "methods_and_checks": ["Our own mean-field simulations of thermal ALD on one face of the film, every 25 °C from 50 to 650 °C, with rate constants from plane-wave DFT: rev-vdW-DF2's structures and vibrations, and each functional's single points. Doses are 10 Pa of the precursor for 2 s and 100 Pa of each co-reactant for 10 s. optB88-vdW is close kin to rev-vdW-DF2, and RPBE has no dispersion, which can give a molecule a false barrier to landing. The model has only the film's own surface and buries free carbon only where a quantity says so, so it can miss the decomposition that ends a real window. It assumes that by-products never return, so that an uphill cycle can run, that a dose of Si or B limits itself, and that just one layer of a compound film can react in a cycle, and mixes freely. It also assumes that H and a co-reactant's own species don't crowd the precursor's, though in DFT's layers they do. Many windows rest on that, so a note gives rev-vdW-DF2's value with shared crowding where it differs. Each cycle has its own list of steps, whose choice can change a carbon-bearing precursor's growth hundreds of times, and decide whether there is any. A full layer can jam, since a step's products need their whole size in it, which can give a false lack of growth. Growth can be very sensitive to those sizes: making one residue 7% smaller cut one cycle's a hundredfold, and giving fragments that differ only in H their own sizes, in place of one, moved some onsets by over 200 K, in several functionals alike. Growth counts as the film's where it's near its composition, the precursor doesn't go on depositing with its residues, and no one foreign solid stays favoured, with over one atom a nm² of its foreign elements on the face, through all the doses (in unlimited growth, the precursor's) of the last cycle, or of most of the last ones where they swing. One usually is after some dose, so a real film may be impure. Growth doesn't count as self-limited where a longer dose of the precursor, or of a co-reactant with Al or Zn, was found to raise the deposit steeply, to several layers. All four functionals put every checked deposition from a halide, a carbonyl or RuO4 too far uphill, by about half of its enthalpy's mean size, so a lack of growth, or etching, may be false even where they agree. This model missed our pass mark against published processes (70% of each outcome right, and temperatures within 50 K, better than guessing their median and 75% in order). So did an earlier version, whose cases guided its changes. It ran at its own doses, on flat faces, and is fitted to no case, but wasn't built blind to any. Growth counted, self-limited or not, at any temperature that the paper tried, unless one foreign solid stayed favoured. The figures are rev-vdW-DF2's. Its new cases are too few for a pass. Of 6 processes that grew the metal, it grew it in 3, but all of those are just old cases with one more dose. In 6 that grew an oxide or a nitride, it grew no metal, but nothing else either. For 7 precursors, its temperatures of decomposition were a mean 219 K from the published ones (42% of the absolute temperature; +162 K with its sign), or 120 K (23%; +40 K) if their carbon can become graphite, against 85 K for guessing their median. Many of the published ones are only upper bounds, and one is disputed. On the old cases, which are no test of the changes, it grew the metal in 19 of the 24 that did (RPBE in 4, and rev-vdW-DF2 in 2 if every adsorbate crowds every other), and wrongly in 3 of the 11 that didn't. It was off by 78 K (16%; +58 K) in 18 lowest reported temperatures of growth, against 47 K for guessing, and by 267 K (50%; +255 K) in 8 of decomposition, or 126 K (24%; +37 K) with graphite, against 86 K. Temperatures outside 50 to 650 °C count as those ends, and without graphite 9 of the 15 precursors didn't decompose below 650 °C. Most of the processes that grew the metal burn the ligands of Ru, Rh or Ir, and none confirms the model's growth from a chloride, or of a silicide or an aluminide. The model also missed our pass mark on published processes for Co, Cu, Ni, Pt, W and four nitrides, with no silicide or aluminide among them. They were listed beforehand, but the model was then changed after runs on closely related cycles, and a few weren't calculated. In rev-vdW-DF2 it grew the metal in 13 of 15 that did (7 if every adsorbate crowds every other, and 4 in RPBE), though two of those were only a Cu precursor's own decomposition. The count stayed at 13 until more of nitrogen's steps were added, which made it 14, but that came after these results had been seen, so the gain is no test. It grew the metal in just 2 of 12 more that had been set aside as poorer tests. It grew a conducting nitride in 2 of 10 that did, and only from 450 °C. Of 28 that gave an oxide, another nitride or nothing, it wrongly grew the conductor in 11 (4 with that crowding), and nothing in 14. With O₂ or O₃ as the only co-reactant, all 12 processes of Co, Cu, Ni and W really gave oxides, but it gave the metal in 7. It was off by a mean 122 K (23% of the absolute temperature; +89 K with its sign) in 11 lowest reported temperatures of growth, most of all on the nitrides, against 79 K for guessing their median. In 11 temperatures of decomposition, many only bounds and none on Cu or Ni, it was off by 264 K (51%; +264 K), or 135 K (26%; +84 K) with graphite, against 66 K. Those figures count as 650 °C the 2 that didn't grow below that, and the 7 that didn't decompose (1 with graphite)."], "members": [{"member": "Ru(Me-amd)2(CO)2", "note": "Perhaps lower in rev-vdW-DF2, r²SCAN+rVV10, optB88-vdW and RPBE. As the precursor lands, a ligand already lets go of much of its hold on the metal, so its binding includes that, and its first barriers aren't those of the whole molecule. Whether a search finds such a form is partly chance, and can make similar precursors' binding differ by over 2 eV. The precursor's carbon has no sink in the model's main runs, so any that stays shuts the face, and limits the growth by assumption. A lack of deposition by the precursor alone, or a window's upper end, is therefore no sign that it's stable. In the other limit, if its carbon can also become graphite with no barrier, which may be too easy, the precursor alone first goes on depositing at 175 °C in rev-vdW-DF2. Only bare C atoms and chains become graphite, so any other fragments can jam the face, and delay that by over 100 K.", "rev-vdW-DF2": 323.0, "r²SCAN+rVV10": 323.0, "optB88-vdW": 323.0, "RPBE": 323.0}, {"member": "Ru(acac)2(CO)2", "note": "None up to 923 K in RPBE. Perhaps lower in rev-vdW-DF2, r²SCAN+rVV10 and optB88-vdW. The precursor's carbon has no sink in the model's main runs, so any that stays shuts the face, and limits the growth by assumption. A lack of deposition by the precursor alone, or a window's upper end, is therefore no sign that it's stable. In the other limit, if its carbon can also become graphite with no barrier, which may be too easy, the precursor alone first goes on depositing at 175 °C in rev-vdW-DF2. Only bare C atoms and chains become graphite, so any other fragments can jam the face, and delay that by over 100 K.", "rev-vdW-DF2": 323.0, "r²SCAN+rVV10": 323.0, "optB88-vdW": 323.0}, {"member": "Ru(acac)3", "note": "None up to 923 K in RPBE. Perhaps lower in rev-vdW-DF2, r²SCAN+rVV10 and optB88-vdW. The precursor's carbon has no sink in the model's main runs, so any that stays shuts the face, and limits the growth by assumption. A lack of deposition by the precursor alone, or a window's upper end, is therefore no sign that it's stable. In the other limit, if its carbon can also become graphite with no barrier, which may be too easy, the precursor alone first goes on depositing at 175 °C in rev-vdW-DF2. Only bare C atoms and chains become graphite, so any other fragments can jam the face, and delay that by over 100 K.", "rev-vdW-DF2": 323.0, "r²SCAN+rVV10": 323.0, "optB88-vdW": 323.0}, {"member": "Ru(hfac)2(CO)2", "note": "None up to 923 K in RPBE. Perhaps lower in optB88-vdW. The precursor's carbon has no sink in the model's main runs, so any that stays shuts the face, and limits the growth by assumption. A lack of deposition by the precursor alone, or a window's upper end, is therefore no sign that it's stable. In the other limit, if its carbon can also become graphite with no barrier, which may be too easy, the precursor alone still stops up to 650 °C in rev-vdW-DF2. Other residues, or fragments that don't reach bare C, can still shut the face, so that is no sign of stability either.", "rev-vdW-DF2": 348.0, "r²SCAN+rVV10": 373.0, "optB88-vdW": 323.0}, {"member": "[RuCl2(CO)3]2", "note": "None up to 923 K in rev-vdW-DF2, r²SCAN+rVV10, optB88-vdW and RPBE. The precursor's carbon has no sink in the model's main runs, so any that stays shuts the face, and limits the growth by assumption. A lack of deposition by the precursor alone, or a window's upper end, is therefore no sign that it's stable. In the other limit, if its carbon can also become graphite with no barrier, which may be too easy, the precursor alone first goes on depositing at 300 °C in rev-vdW-DF2. Only bare C atoms and chains become graphite, so any other fragments can jam the face, and delay that by over 100 K. RuCl3 (which is assumed to be as volatile as RuI3) leaves as fast as its vapour pressure in the model allows at 425 to 475 °C in rev-vdW-DF2; 375 to 550 °C in r²SCAN+rVV10; 425 to 525 °C in optB88-vdW. That rate is an upper bound, and the pressure can be several powers of ten off, so any etching, onset or end of growth there is unsure."}], "agreement": {"all methods but RPBE": {"on_each_member's_sign": {"agree": 4, "disagree": 0}, "on_each_pair's_order": {"agree": 0, "disagree": 0, "too_close_to_tell": 6}}, "all methods": {"on_each_member's_sign": {"agree": 4, "disagree": 0}, "on_each_pair's_order": {"agree": 0, "disagree": 0, "too_close_to_tell": 6}}, "r²SCAN+rVV10 against rev-vdW-DF2": {"on_each_member's_sign": {"agree": 4, "disagree": 0}, "on_each_pair's_order": {"agree": 0, "disagree": 0, "too_close_to_tell": 6}, "mean_difference": 6.25, "mean_absolute_difference_as_percent_of_the_mean_size": 1.9, "mean_absolute_difference_in_changes_between_members_as_percent_of_their_mean_size": null}, "optB88-vdW against rev-vdW-DF2": {"on_each_member's_sign": {"agree": 4, "disagree": 0}, "on_each_pair's_order": {"agree": 0, "disagree": 0, "too_close_to_tell": 6}, "mean_difference": -6.25, "mean_absolute_difference_as_percent_of_the_mean_size": 1.9, "mean_absolute_difference_in_changes_between_members_as_percent_of_their_mean_size": null}}}, {"quantity": "the lowest temperature at which the precursor by itself goes on depositing if its carbon can also become graphite with no barrier, in K", "methods_and_checks": ["Our own mean-field simulations of thermal ALD on one face of the film, every 25 °C from 50 to 650 °C, with rate constants from plane-wave DFT: rev-vdW-DF2's structures and vibrations, and each functional's single points. Doses are 10 Pa of the precursor for 2 s and 100 Pa of each co-reactant for 10 s. optB88-vdW is close kin to rev-vdW-DF2, and RPBE has no dispersion, which can give a molecule a false barrier to landing. The model has only the film's own surface and buries free carbon only where a quantity says so, so it can miss the decomposition that ends a real window. It assumes that by-products never return, so that an uphill cycle can run, that a dose of Si or B limits itself, and that just one layer of a compound film can react in a cycle, and mixes freely. It also assumes that H and a co-reactant's own species don't crowd the precursor's, though in DFT's layers they do. Many windows rest on that, so a note gives rev-vdW-DF2's value with shared crowding where it differs. Each cycle has its own list of steps, whose choice can change a carbon-bearing precursor's growth hundreds of times, and decide whether there is any. A full layer can jam, since a step's products need their whole size in it, which can give a false lack of growth. Growth can be very sensitive to those sizes: making one residue 7% smaller cut one cycle's a hundredfold, and giving fragments that differ only in H their own sizes, in place of one, moved some onsets by over 200 K, in several functionals alike. Growth counts as the film's where it's near its composition, the precursor doesn't go on depositing with its residues, and no one foreign solid stays favoured, with over one atom a nm² of its foreign elements on the face, through all the doses (in unlimited growth, the precursor's) of the last cycle, or of most of the last ones where they swing. One usually is after some dose, so a real film may be impure. Growth doesn't count as self-limited where a longer dose of the precursor, or of a co-reactant with Al or Zn, was found to raise the deposit steeply, to several layers. All four functionals put every checked deposition from a halide, a carbonyl or RuO4 too far uphill, by about half of its enthalpy's mean size, so a lack of growth, or etching, may be false even where they agree. This model missed our pass mark against published processes (70% of each outcome right, and temperatures within 50 K, better than guessing their median and 75% in order). So did an earlier version, whose cases guided its changes. It ran at its own doses, on flat faces, and is fitted to no case, but wasn't built blind to any. Growth counted, self-limited or not, at any temperature that the paper tried, unless one foreign solid stayed favoured. The figures are rev-vdW-DF2's. Its new cases are too few for a pass. Of 6 processes that grew the metal, it grew it in 3, but all of those are just old cases with one more dose. In 6 that grew an oxide or a nitride, it grew no metal, but nothing else either. For 7 precursors, its temperatures of decomposition were a mean 219 K from the published ones (42% of the absolute temperature; +162 K with its sign), or 120 K (23%; +40 K) if their carbon can become graphite, against 85 K for guessing their median. Many of the published ones are only upper bounds, and one is disputed. On the old cases, which are no test of the changes, it grew the metal in 19 of the 24 that did (RPBE in 4, and rev-vdW-DF2 in 2 if every adsorbate crowds every other), and wrongly in 3 of the 11 that didn't. It was off by 78 K (16%; +58 K) in 18 lowest reported temperatures of growth, against 47 K for guessing, and by 267 K (50%; +255 K) in 8 of decomposition, or 126 K (24%; +37 K) with graphite, against 86 K. Temperatures outside 50 to 650 °C count as those ends, and without graphite 9 of the 15 precursors didn't decompose below 650 °C. Most of the processes that grew the metal burn the ligands of Ru, Rh or Ir, and none confirms the model's growth from a chloride, or of a silicide or an aluminide. The model also missed our pass mark on published processes for Co, Cu, Ni, Pt, W and four nitrides, with no silicide or aluminide among them. They were listed beforehand, but the model was then changed after runs on closely related cycles, and a few weren't calculated. In rev-vdW-DF2 it grew the metal in 13 of 15 that did (7 if every adsorbate crowds every other, and 4 in RPBE), though two of those were only a Cu precursor's own decomposition. The count stayed at 13 until more of nitrogen's steps were added, which made it 14, but that came after these results had been seen, so the gain is no test. It grew the metal in just 2 of 12 more that had been set aside as poorer tests. It grew a conducting nitride in 2 of 10 that did, and only from 450 °C. Of 28 that gave an oxide, another nitride or nothing, it wrongly grew the conductor in 11 (4 with that crowding), and nothing in 14. With O₂ or O₃ as the only co-reactant, all 12 processes of Co, Cu, Ni and W really gave oxides, but it gave the metal in 7. It was off by a mean 122 K (23% of the absolute temperature; +89 K with its sign) in 11 lowest reported temperatures of growth, most of all on the nitrides, against 79 K for guessing their median. In 11 temperatures of decomposition, many only bounds and none on Cu or Ni, it was off by 264 K (51%; +264 K), or 135 K (26%; +84 K) with graphite, against 66 K. Those figures count as 650 °C the 2 that didn't grow below that, and the 7 that didn't decompose (1 with graphite)."], "members": [{"member": "Ru(Me-amd)2(CO)2", "note": "No temperature can be given in RPBE. As the precursor lands, a ligand already lets go of much of its hold on the metal, so its binding includes that, and its first barriers aren't those of the whole molecule. Whether a search finds such a form is partly chance, and can make similar precursors' binding differ by over 2 eV. The precursor's carbon has no sink in the model's main runs, so any that stays shuts the face, and limits the growth by assumption. A lack of deposition by the precursor alone, or a window's upper end, is therefore no sign that it's stable. In the other limit, if its carbon can also become graphite with no barrier, which may be too easy, the precursor alone first goes on depositing at 175 °C in rev-vdW-DF2. Only bare C atoms and chains become graphite, so any other fragments can jam the face, and delay that by over 100 K.", "rev-vdW-DF2": 448.0, "r²SCAN+rVV10": 473.0, "optB88-vdW": 448.0}, {"member": "Ru(acac)2(CO)2", "note": "No temperature can be given in RPBE. The precursor's carbon has no sink in the model's main runs, so any that stays shuts the face, and limits the growth by assumption. A lack of deposition by the precursor alone, or a window's upper end, is therefore no sign that it's stable. In the other limit, if its carbon can also become graphite with no barrier, which may be too easy, the precursor alone first goes on depositing at 175 °C in rev-vdW-DF2. Only bare C atoms and chains become graphite, so any other fragments can jam the face, and delay that by over 100 K.", "rev-vdW-DF2": 448.0, "r²SCAN+rVV10": 473.0, "optB88-vdW": 423.0}, {"member": "Ru(acac)3", "note": "No temperature can be given in RPBE. The precursor's carbon has no sink in the model's main runs, so any that stays shuts the face, and limits the growth by assumption. A lack of deposition by the precursor alone, or a window's upper end, is therefore no sign that it's stable. In the other limit, if its carbon can also become graphite with no barrier, which may be too easy, the precursor alone first goes on depositing at 175 °C in rev-vdW-DF2. Only bare C atoms and chains become graphite, so any other fragments can jam the face, and delay that by over 100 K.", "rev-vdW-DF2": 448.0, "r²SCAN+rVV10": 498.0, "optB88-vdW": 448.0}, {"member": "Ru(hfac)2(CO)2", "note": "No temperature can be given in rev-vdW-DF2, r²SCAN+rVV10, optB88-vdW and RPBE. The precursor's carbon has no sink in the model's main runs, so any that stays shuts the face, and limits the growth by assumption. A lack of deposition by the precursor alone, or a window's upper end, is therefore no sign that it's stable. In the other limit, if its carbon can also become graphite with no barrier, which may be too easy, the precursor alone still stops up to 650 °C in rev-vdW-DF2. Other residues, or fragments that don't reach bare C, can still shut the face, so that is no sign of stability either."}, {"member": "[RuCl2(CO)3]2", "note": "The precursor's carbon has no sink in the model's main runs, so any that stays shuts the face, and limits the growth by assumption. A lack of deposition by the precursor alone, or a window's upper end, is therefore no sign that it's stable. In the other limit, if its carbon can also become graphite with no barrier, which may be too easy, the precursor alone first goes on depositing at 300 °C in rev-vdW-DF2. Only bare C atoms and chains become graphite, so any other fragments can jam the face, and delay that by over 100 K. RuCl3 (which is assumed to be as volatile as RuI3) leaves as fast as its vapour pressure in the model allows at 425 to 475 °C in rev-vdW-DF2; 375 to 550 °C in r²SCAN+rVV10; 425 to 525 °C in optB88-vdW. That rate is an upper bound, and the pressure can be several powers of ten off, so any etching, onset or end of growth there is unsure.", "rev-vdW-DF2": 573.0, "r²SCAN+rVV10": 623.0, "optB88-vdW": 598.0, "RPBE": 623.0}], "agreement": {"all methods but RPBE": {"on_each_member's_sign": {"agree": 4, "disagree": 0}, "on_each_pair's_order": {"agree": 3, "disagree": 0, "too_close_to_tell": 3}}, "all methods": {"on_each_member's_sign": {"agree": 4, "disagree": 0}, "on_each_pair's_order": {"agree": 3, "disagree": 0, "too_close_to_tell": 3}}, "r²SCAN+rVV10 against rev-vdW-DF2": {"on_each_member's_sign": {"agree": 4, "disagree": 0}, "on_each_pair's_order": {"agree": 3, "disagree": 0, "too_close_to_tell": 3}, "mean_difference": 37.5, "mean_absolute_difference_as_percent_of_the_mean_size": 7.8, "mean_absolute_difference_in_changes_between_members_as_percent_of_their_mean_size": 26.7}, "optB88-vdW against rev-vdW-DF2": {"on_each_member's_sign": {"agree": 4, "disagree": 0}, "on_each_pair's_order": {"agree": 3, "disagree": 0, "too_close_to_tell": 3}, "mean_difference": 0.0, "mean_absolute_difference_as_percent_of_the_mean_size": 2.6, "mean_absolute_difference_in_changes_between_members_as_percent_of_their_mean_size": 40.0}}}, {"quantity": "the width of the film's window of self-limited growth up to 400 °C, in K (25 for each temperature in it)", "methods_and_checks": ["Our own mean-field simulations of thermal ALD on one face of the film, every 25 °C from 50 to 650 °C, with rate constants from plane-wave DFT: rev-vdW-DF2's structures and vibrations, and each functional's single points. Doses are 10 Pa of the precursor for 2 s and 100 Pa of each co-reactant for 10 s. optB88-vdW is close kin to rev-vdW-DF2, and RPBE has no dispersion, which can give a molecule a false barrier to landing. The model has only the film's own surface and buries free carbon only where a quantity says so, so it can miss the decomposition that ends a real window. It assumes that by-products never return, so that an uphill cycle can run, that a dose of Si or B limits itself, and that just one layer of a compound film can react in a cycle, and mixes freely. It also assumes that H and a co-reactant's own species don't crowd the precursor's, though in DFT's layers they do. Many windows rest on that, so a note gives rev-vdW-DF2's value with shared crowding where it differs. Each cycle has its own list of steps, whose choice can change a carbon-bearing precursor's growth hundreds of times, and decide whether there is any. A full layer can jam, since a step's products need their whole size in it, which can give a false lack of growth. Growth can be very sensitive to those sizes: making one residue 7% smaller cut one cycle's a hundredfold, and giving fragments that differ only in H their own sizes, in place of one, moved some onsets by over 200 K, in several functionals alike. Growth counts as the film's where it's near its composition, the precursor doesn't go on depositing with its residues, and no one foreign solid stays favoured, with over one atom a nm² of its foreign elements on the face, through all the doses (in unlimited growth, the precursor's) of the last cycle, or of most of the last ones where they swing. One usually is after some dose, so a real film may be impure. Growth doesn't count as self-limited where a longer dose of the precursor, or of a co-reactant with Al or Zn, was found to raise the deposit steeply, to several layers. All four functionals put every checked deposition from a halide, a carbonyl or RuO4 too far uphill, by about half of its enthalpy's mean size, so a lack of growth, or etching, may be false even where they agree. This model missed our pass mark against published processes (70% of each outcome right, and temperatures within 50 K, better than guessing their median and 75% in order). So did an earlier version, whose cases guided its changes. It ran at its own doses, on flat faces, and is fitted to no case, but wasn't built blind to any. Growth counted, self-limited or not, at any temperature that the paper tried, unless one foreign solid stayed favoured. The figures are rev-vdW-DF2's. Its new cases are too few for a pass. Of 6 processes that grew the metal, it grew it in 3, but all of those are just old cases with one more dose. In 6 that grew an oxide or a nitride, it grew no metal, but nothing else either. For 7 precursors, its temperatures of decomposition were a mean 219 K from the published ones (42% of the absolute temperature; +162 K with its sign), or 120 K (23%; +40 K) if their carbon can become graphite, against 85 K for guessing their median. Many of the published ones are only upper bounds, and one is disputed. On the old cases, which are no test of the changes, it grew the metal in 19 of the 24 that did (RPBE in 4, and rev-vdW-DF2 in 2 if every adsorbate crowds every other), and wrongly in 3 of the 11 that didn't. It was off by 78 K (16%; +58 K) in 18 lowest reported temperatures of growth, against 47 K for guessing, and by 267 K (50%; +255 K) in 8 of decomposition, or 126 K (24%; +37 K) with graphite, against 86 K. Temperatures outside 50 to 650 °C count as those ends, and without graphite 9 of the 15 precursors didn't decompose below 650 °C. Most of the processes that grew the metal burn the ligands of Ru, Rh or Ir, and none confirms the model's growth from a chloride, or of a silicide or an aluminide. The model also missed our pass mark on published processes for Co, Cu, Ni, Pt, W and four nitrides, with no silicide or aluminide among them. They were listed beforehand, but the model was then changed after runs on closely related cycles, and a few weren't calculated. In rev-vdW-DF2 it grew the metal in 13 of 15 that did (7 if every adsorbate crowds every other, and 4 in RPBE), though two of those were only a Cu precursor's own decomposition. The count stayed at 13 until more of nitrogen's steps were added, which made it 14, but that came after these results had been seen, so the gain is no test. It grew the metal in just 2 of 12 more that had been set aside as poorer tests. It grew a conducting nitride in 2 of 10 that did, and only from 450 °C. Of 28 that gave an oxide, another nitride or nothing, it wrongly grew the conductor in 11 (4 with that crowding), and nothing in 14. With O₂ or O₃ as the only co-reactant, all 12 processes of Co, Cu, Ni and W really gave oxides, but it gave the metal in 7. It was off by a mean 122 K (23% of the absolute temperature; +89 K with its sign) in 11 lowest reported temperatures of growth, most of all on the nitrides, against 79 K for guessing their median. In 11 temperatures of decomposition, many only bounds and none on Cu or Ni, it was off by 264 K (51%; +264 K), or 135 K (26%; +84 K) with graphite, against 66 K. Those figures count as 650 °C the 2 that didn't grow below that, and the 7 that didn't decompose (1 with graphite)."], "members": [{"member": "Ru(Me-amd)2(CO)2", "note": "As the precursor lands, a ligand already lets go of much of its hold on the metal, so its binding includes that, and its first barriers aren't those of the whole molecule. Whether a search finds such a form is partly chance, and can make similar precursors' binding differ by over 2 eV. The precursor's carbon has no sink in the model's main runs, so any that stays shuts the face, and limits the growth by assumption. A lack of deposition by the precursor alone, or a window's upper end, is therefore no sign that it's stable. In the other limit, if its carbon can also become graphite with no barrier, which may be too easy, the precursor alone first goes on depositing at 175 °C in rev-vdW-DF2. Only bare C atoms and chains become graphite, so any other fragments can jam the face, and delay that by over 100 K.", "rev-vdW-DF2": 0.0, "r²SCAN+rVV10": 0.0, "optB88-vdW": 0.0, "RPBE": 0.0}, {"member": "Ru(acac)2(CO)2", "note": "The precursor's carbon has no sink in the model's main runs, so any that stays shuts the face, and limits the growth by assumption. A lack of deposition by the precursor alone, or a window's upper end, is therefore no sign that it's stable. In the other limit, if its carbon can also become graphite with no barrier, which may be too easy, the precursor alone first goes on depositing at 175 °C in rev-vdW-DF2. Only bare C atoms and chains become graphite, so any other fragments can jam the face, and delay that by over 100 K.", "rev-vdW-DF2": 0.0, "r²SCAN+rVV10": 0.0, "optB88-vdW": 0.0, "RPBE": 0.0}, {"member": "Ru(acac)3", "note": "The precursor's carbon has no sink in the model's main runs, so any that stays shuts the face, and limits the growth by assumption. A lack of deposition by the precursor alone, or a window's upper end, is therefore no sign that it's stable. In the other limit, if its carbon can also become graphite with no barrier, which may be too easy, the precursor alone first goes on depositing at 175 °C in rev-vdW-DF2. Only bare C atoms and chains become graphite, so any other fragments can jam the face, and delay that by over 100 K.", "rev-vdW-DF2": 0.0, "r²SCAN+rVV10": 0.0, "optB88-vdW": 0.0, "RPBE": 0.0}, {"member": "Ru(hfac)2(CO)2", "note": "The precursor's carbon has no sink in the model's main runs, so any that stays shuts the face, and limits the growth by assumption. A lack of deposition by the precursor alone, or a window's upper end, is therefore no sign that it's stable. In the other limit, if its carbon can also become graphite with no barrier, which may be too easy, the precursor alone still stops up to 650 °C in rev-vdW-DF2. Other residues, or fragments that don't reach bare C, can still shut the face, so that is no sign of stability either.", "rev-vdW-DF2": 0.0, "r²SCAN+rVV10": 0.0, "optB88-vdW": 0.0, "RPBE": 0.0}, {"member": "RuCl4", "note": "With shared crowding, 75 K. AlCl or RuCl3 (which is assumed to be as volatile as RuI3) leaves as fast as its vapour pressure in the model allows at 175 to 225 and 400 to 600 °C in rev-vdW-DF2; 275 to 600 °C in r²SCAN+rVV10; 150 to 225 and 425 to 625 °C in optB88-vdW. That rate is an upper bound, and the pressure can be several powers of ten off, so any etching, onset or end of growth there is unsure. Each functional takes free RuCl4 at its own lowest spin, with 0 unpaired electrons in rev-vdW-DF2, but 4 in r²SCAN+rVV10. On the face they all began from rev-vdW-DF2's spin, so one that favours another may bind it too weakly, by up to several tenths of an eV. At 175 to 200 °C in rev-vdW-DF2; 300 °C in r²SCAN+rVV10; 175 °C in optB88-vdW the cycles don't settle, but swing, and their mean is given. Such swings need the model's uniform layer, and may not be real. Near or below the simulated amounts of AlCl*, DFT's layers rebuild the face or react, so their saturation is unsure, and a real face may go on reacting.", "rev-vdW-DF2": 0.0, "r²SCAN+rVV10": 0.0, "optB88-vdW": 0.0, "RPBE": 0.0}, {"member": "RuF5", "note": "No calculated solid limits how fast AlHF2 can leave, so that volatility is assumed. AlF or AlF3 or RuF4 (which is assumed to be as volatile as RhF4) leaves as fast as its vapour pressure in the model allows at 100, 275 and 325 to 500 °C in rev-vdW-DF2; 175, 425 and 500 to 650 °C in r²SCAN+rVV10; 150, 250, 325 to 350 and 400 to 550 °C in optB88-vdW; 175 to 250 °C in RPBE. That rate is an upper bound, and the pressure can be several powers of ten off, so any etching, onset or end of growth there is unsure. At 225 °C in RPBE the cycles don't settle, but swing, and their mean is given. Such swings need the model's uniform layer, and may not be real.", "rev-vdW-DF2": 0.0, "r²SCAN+rVV10": 0.0, "optB88-vdW": 0.0, "RPBE": 0.0}, {"member": "RuOF4", "note": "AlF or AlF3 or RuF4 (which is assumed to be as volatile as RhF4) or RuO2 leaves as fast as its vapour pressure in the model allows at 100 and 275 to 475 °C in rev-vdW-DF2; 175 and 425 to 650 °C in r²SCAN+rVV10; 250 to 375 and 425 to 550 °C in optB88-vdW; 225 and 425 °C in RPBE. That rate is an upper bound, and the pressure can be several powers of ten off, so any etching, onset or end of growth there is unsure. At 275 to 300 °C in rev-vdW-DF2 the cycles don't settle, but swing, and their mean is given. Such swings need the model's uniform layer, and may not be real.", "rev-vdW-DF2": 0.0, "r²SCAN+rVV10": 0.0, "optB88-vdW": 0.0, "RPBE": 0.0}, {"member": "[RuCl2(CO)3]2", "note": "The precursor's carbon has no sink in the model's main runs, so any that stays shuts the face, and limits the growth by assumption. A lack of deposition by the precursor alone, or a window's upper end, is therefore no sign that it's stable. In the other limit, if its carbon can also become graphite with no barrier, which may be too easy, the precursor alone first goes on depositing at 300 °C in rev-vdW-DF2. Only bare C atoms and chains become graphite, so any other fragments can jam the face, and delay that by over 100 K. No calculated solid limits how fast AlHCl2 can leave, so that volatility is assumed. AlCl or RuCl3 (which is assumed to be as volatile as RuI3) leaves as fast as its vapour pressure in the model allows at 175 to 225 and 425 to 475 °C in rev-vdW-DF2; 275 to 550 °C in r²SCAN+rVV10; 150 to 225 and 425 to 525 °C in optB88-vdW. That rate is an upper bound, and the pressure can be several powers of ten off, so any etching, onset or end of growth there is unsure. At 175 °C in rev-vdW-DF2; 300 °C in r²SCAN+rVV10; 175 °C in optB88-vdW the cycles don't settle, but swing, and their mean is given. Such swings need the model's uniform layer, and may not be real. Near or below the simulated amounts of AlCl*, DFT's layers rebuild the face or react, so their saturation is unsure, and a real face may go on reacting.", "rev-vdW-DF2": 0.0, "r²SCAN+rVV10": 0.0, "optB88-vdW": 0.0}]}]}